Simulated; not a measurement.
{"reaction": "Mo(CO)5 + Si(OH)3(Si(OH)3) → Mo(Si(OH)3)2(CO)5", "site": "Si(OH)3(Si(OH)3) stands for an oxygen vacancy, which is an Si–Si bond. The surface is silica.", "fragment": "Mo(CO)5 is a fragment of the precursor Mo(CO)6, and the cost of making it is left out.", "what": "Oxidative addition. It breaks Si–Si, and makes Mo–Si and Mo–Si.", "about": "In area-selective deposition, unwanted growth often starts at a few sites or flaws of the surface that should stay bare. This is one first reaction at such a site, of a precursor, a fragment of one, an inhibitor, a co-reactant or a by-product. The second reactant is a small molecule that stands for one site of a surface, and its other groups only cap the bonds that would go on into the solid. It's free in the gas, so it lacks the solid's stiffness, crowding and neighbouring sites, and a cap that bends round and binds can set a value or a trend. Each molecule is taken as a monomer, though some dimerise, as many of Al's do. The entropies and rates are those of two free molecules, so they don't give a chance of sticking to a surface. The reaction was listed by rule, so the same pair may react faster in another way, and its molecules may never have been made. A complex may be held by a cap, and needn't be the lowest. Formulas show which atoms were joined at the start, and no multiple bonds.", "method": {"program": "PySCF 2.15.1, in Gaussian basis sets with density fitting. Elements beyond Kr have scalar-relativistic core potentials, and lighter ones no relativity.", "search": "The learned potential OrbMol-v2 searched each molecule's shapes, conformers and spins. It sought the path from random guesses with the bonds half made, and by drawing the free molecules together, and followed each saddle down on both sides. Isomers of one complex are taken to interconvert freely.", "structures": "The lowest few forms of each molecule and the lowest path's saddles were relaxed in ωB97X-D3(BJ), in def2-TZVP with def2-SVP on C and H. So were that path's intermediates, and the reactants' complex and the deepest one where the potential binds them by over 34 kJ/mol, in one whole spin. That functional also gave the harmonic vibrations (by finite differences), the dipoles, the Mayer bond orders and the Hirshfeld charges, whose free atoms are spherical, spin-restricted Hartree–Fock ones. A structure that is marked as repeated is ωB97X-V's instead, as are its vibrations.", "energies": "Single points on those structures in def2-TZVPD, with no counterpoise correction. ωB97M-V is the main method, and each molecule has the spin that is lowest in it. Open shells are unrestricted, and so is a singlet saddle, pair's complex or molecule with a partly filled d shell, where ωB97X-D3(BJ) finds that lower. Those states were tested for stability only in that functional, from which the others start. The d⁰ molecules of Cr, Ru and Os were tested too, unless a doubt says otherwise, but are taken as open shells only where all four functionals prefer that by 8 kJ/mol or more, since exact exchange favours it. Other singlet molecules are restricted and untested. r²SCAN has no exact exchange, and usually puts barriers too low. Spin–orbit coupling is left out, but for the levels of free O, OH and halogen atoms, which are from separate first-order PBE0 runs in our DFT code.", "thermal_terms": "Ideal gases at 1 bar, of rigid rotors with unscaled harmonic vibrations, each in one conformer. The entropy of modes under about 100 cm⁻¹ is damped by Grimme's formula. All the methods share these terms.", "rates": "Transition-state theory from the free reactants over each saddle, with Eckart's tunnelling. That is in series with their meeting, as hard spheres 5 Å across, and with the products' parting, by detailed balance with such a meeting (or for a single product, with its falling apart at kT/h). They're forward rates, in the limit of high pressure, with any complex in a steady state. An error of 10 kJ/mol changes one eightfold at 300 °C. The shared entropies' error can be tenfold too, and isn't in the spread."}, "known_errors": ["Against measurements on small molecules, ωB97M-V missed three of our five marks. Its reaction enthalpies are off by 7 kJ/mol on average (8%) in 27 cases with no transition metal, which passed, and by 20 (24%) in 14 with one, which missed. Its 16 rates of abstraction are off threefold on average, which passed. Its 12 other rates are off twentyfold, and their changes between like cases by 106%, which missed. The worst are its only two of transition metals: Ti(NMe2)4 with NH3 is ten million times too slow, for no known reason, and Fe(CO)4 with H2, which changes spin, 20,000 times too fast. Its 20 activation energies are off by 7 kJ/mol (42%), which missed. In that order CCSD(T), which lacks that Ti case, is off by 6%, 16%, elevenfold, eightfold and 21%. Four more cases have no calculated rate. Nearly all the rates are of silanes and germanes, and none is of Mo, W, Ru, Rh or Ir, nor of an exchange between centres, a silylation, an addition to an oxo or a transfer of O.", "In 47 random cases with a rate, most of them small, a separate search from other random starts gave one over ten times higher in 1 (2%), by 300,000 times, and over ten times lower in 2.", "DFT refines only the potential's lowest saddle for a stage, unless that fails. ", "No site's model was checked against a measurement on a surface. So a small difference between two sites may be chance."], "molecules": {"Mo(CO)5": {"spin": "singlet", "charges_e": ["Mo +0.27"], "dipole_D": 2.78, "symmetry_number": 4}, "Si(OH)3(Si(OH)3)": {"spin": "singlet", "reacting_bonds": ["Si–Si 2.32 Å, order 0.88"], "charges_e": ["Si +0.42"], "dipole_D": 0.12, "symmetry_number": 2}, "Mo(Si(OH)3)2(CO)5": {"spin": "singlet", "reacting_bonds": ["Mo–Si 2.57 Å, order 0.68"], "charges_e": ["Mo +0.15"], "dipole_D": 0.49, "symmetry_number": 2}}, "the_parted_bond_in_the_product": "Si–Si 2.90 Å, order 0.20", "reaction_enthalpy_at_298_K_kJ_mol": {"ωB97M-V": -109.6, "PW6B95-D3(BJ)": -89.6, "PBE0-D3(BJ)": -92.2, "r²SCAN-D4": -86.6, "range": "23.0 kJ/mol, 24% of their mean size", "signs": "agree"}, "of_which_zero_point_kJ_mol": 10.7, "reaction_entropy_at_298_K_J_mol_K": -218.0, "ωB97M-V_reaction_free_energy_at_1_bar_kJ_mol": {"100 °C": -28.2, "200 °C": -6.6, "300 °C": 14.9, "400 °C": 36.1}, "paths": [{"whole_spin": "singlet", "tries": 560, "path": "The lowest found. A lower one may exist.", "stages": [{"repeated": "So it was repeated in ωB97X-V, which gave any structure and vibrations here. ", "imaginary_mode_cm-1": "88i", "enthalpy_over_the_free_reactants_at_298_K_kJ_mol": {"signs": "agree"}, "of_which_zero_point_kJ_mol": 4.4, "entropy_at_298_K_J_mol_K": -200.6, "parting": ["Si–Si 2.45 Å, order 0.69"], "forming": ["Mo–Si 3.20 Å, order 0.16", "Mo–Si 3.17 Å, order 0.18"], "charge_on_the_first_reactants_atoms_e": -0.04, "structure_Å": "Mo 0.00 0.00 0.00; C -1.41 -0.94 -0.97; O -2.24 -1.50 -1.54; C 0.21 -1.76 1.01; O 0.22 -2.79 1.52; C -0.52 1.66 -1.13; O -0.89 2.50 -1.81; C 1.32 -0.49 -1.49; O 2.02 -0.75 -2.36; C -1.34 0.58 1.47; O -2.09 0.89 2.27; O 2.52 3.31 2.24; H 3.36 2.91 2.53; Si 1.71 2.47 1.09; O 0.20 3.11 1.21; H 0.06 3.63 2.00; O 2.31 2.65 -0.42; H 2.40 3.55 -0.77; Si 2.54 0.30 1.87; O 3.94 1.00 2.43; H 4.74 0.62 2.05; O 1.62 -0.12 3.15; H 2.06 -0.56 3.89; O 3.20 -0.93 1.01; H 2.63 -1.49 0.47"}], "lowest_complexes_found": [{"what": "the reactants' complex", "enthalpy_over_the_free_reactants_at_298_K_kJ_mol": {"ωB97M-V": -95.1, "PW6B95-D3(BJ)": -97.0, "PBE0-D3(BJ)": -96.3, "r²SCAN-D4": -100.5, "range": "5.4 kJ/mol, 6% of their mean size", "signs": "agree"}, "entropy_at_298_K_J_mol_K": -182.2, "parting": ["Si–Si 2.32 Å, order 0.88"], "forming": ["Mo–Si 3.48 Å, order 0.00", "Mo–Si 4.42 Å, order 0.00"], "other_bonds_between_the_two": ["Mo–O 2.32 Å, order 0.18"], "charge_on_the_first_reactants_atoms_e": -0.13}]}], "rates": {"°C": [100, 200, 300, 400], "log10_rate_constant_cm3_per_molecule_and_s": {"ωB97M-V": [-14.7, -15.1, -15.3, -15.4], "PW6B95-D3(BJ)": [-14.0, -14.5, -14.8, -15.0], "PBE0-D3(BJ)": [-15.0, -15.3, -15.4, -15.5], "r²SCAN-D4": [-14.7, -15.1, -15.3, -15.4], "range": [1.0, 0.8, 0.6, 0.5]}, "ωB97M-V_log10_chance_per_collision": [-5.1, -5.5, -5.7, -5.9], "ωB97M-V_limited_at_300_°C_by": "a saddle", "ωB97M-V_tunnelling_factor_at_the_highest_saddle": [1.0, 1.0, 1.0, 1.0]}, "doubts": ["Some of these results are doubtful; see the notes after them."], "notes_on_the_results": {"doubts": ["Its highest saddle lies below the free reactants in electronic energy, where transition-state theory overstates the rate. No barrier was sought on the way into the complex before it."]}, "run_times": ["search over shapes, conformers and spins, with the learned potential OrbMol-v2, 2 runs (11 to 14 atoms): 56 to 72 s each on 4 vCPUs (AMD EPYC).", "ωB97X-D3(BJ) relaxations and vibrations, and single points in four functionals, in PySCF, 2 runs (11 to 14 atoms): 511 to 1,636 s each on 8 vCPUs (AMD EPYC).", "search over shapes, conformers and spins, with the learned potential OrbMol-v2 (25 atoms): 197 s on 16 vCPUs (Intel Xeon).", "ωB97X-D3(BJ) relaxations and vibrations, and single points in four functionals, in PySCF (25 atoms): 13,727 s on 32 vCPUs (AMD EPYC).", "search for a reaction's path, with the learned potential OrbMol-v2, 2 runs (25 atoms): 1,879 to 1,953 s each on 16 vCPUs (Intel Xeon).", "ωB97X-D3(BJ) saddle search and vibrations, and single points in four functionals, in PySCF (25 atoms): 20,730 s on 32 vCPUs (AMD EPYC).", "ωB97X-V saddle search and vibrations, and single points in four functionals, in PySCF (25 atoms): 10,105 s on 32 vCPUs (AMD EPYC).", "ωB97X-D3(BJ) relaxation of a complex, its vibrations, and single points in four functionals, in PySCF (25 atoms): 8,935 s on 32 vCPUs (AMD EPYC)."]}